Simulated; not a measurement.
{"material": "R-3m PtTe(0001) on P4₂/mmc PtS(101)", "family": "metals on semiconductors and insulators", "design": {"substrate": "PtS", "film": "PtTe", "fit": 1}, "method": "One abrupt interface between two stoichiometric slabs in vacuum, at 0 K, with the film strained to the substrate. Indices are on the axes of each space group's standard setting. Each crystal was relaxed beforehand in r²SCAN+rVV10 in VASP. The learned potential PET-MAD ranked its faces and endings, and with D3 chose the arrangement, and but for magnetic metals and some other magnets set the film's thinning and inner displacements and each slab's far face, which DFT holds as they are. r²SCAN+rVV10 in our DFT code (PAW, 480 eV, dipole correction) relaxed up to 6 Å on each side of the interface, and the same atoms of each slab alone, for up to three pairs of endings. The values are those of the pair with the highest work of separation less the cost of its two cuts, which is the potential's less what the bare slabs gain in DFT. Band edges are those of the unstrained bulk crystals in HSE06, plus any spin–orbit shift from r²SCAN in VASP, lined up by the atoms' potentials in each slab's middle, and followed to the interface along any field there.", "check_against_measurements": {"summary": "The barriers were compared with published measurements on 249 pairs, whatever face was measured and with a pair's two barriers related by its measured gap, and were 0.45 eV off for electrons and 0.53 for holes (root mean square), with the largest misses on wide gaps. Their differences between two substrates under one metal beat predicting none, though for electrons only narrowly without the gaps of over 5 eV, but those between two metals on one substrate didn't: they were 0.44 eV off against 0.38, though 70% of those measured at 0.2 eV or more had the right sign. The works were compared with those of 62 pairs, mostly from liquid drops on ceramics or glass and then raised by 28% (the median by which the solid metals' calculated surface energies exceed their liquids' measured surface tensions), and were 0.76 J/m² too high on average, most of all on nitrides, SiC and diamond, and their differences were worse than predicting none (1.04 against 0.54 J/m²). The dipole is unchecked. Where two metals' barriers were calculated to differ by 0.65 eV or more, the measured difference was typically a third of that, so a ranking of metals is the calculation's, and may not hold in real contacts. The 25 electron barriers that were calculated at 0.6 eV or less, with 1.5 eV or more for holes, were 0.5 eV too low on average. About a fifth of the library was added after this comparison: most of its magnets, ordered alloys and semimetals, every crystal of over 24 atoms, and those with Pr, Nd or a noble gas. Eleven electron barriers with those metals, seven of them Cr's, were then 0.77 eV off, or 0.43 without Cr on BN, which was 2.2 eV too low. Three more were stopped unfinished.", "properties": {"electron barrier": {"bar": "missed, with an error in a change of substrate of 0.63 eV, against a bar of 0.40 and 1.31 for predicting no change", "least_change_taken_as_resolved": "0.65 eV"}, "hole barrier": {"bar": "missed, with an error in a change of substrate of 0.80 eV, against a bar of 0.40 and 1.71 for predicting no change", "least_change_taken_as_resolved": "0.8 eV"}}, "failed": {"a barrier's change between two metals on one substrate": "an error of 0.44 eV, against a bar of 0.40 and 0.38 for predicting no change", "work of separation": "an error in a change of 1.04 J/m², against a bar of 0.45 and 0.54 for predicting no change"}}, "known_limit": "Against measurements of liquid metals on crystals with a gap, this method's works of separation did worse than predicting no change. They are those of ideal, clean faces, and can be many times the measured ones, above all on diamond, SiC and nitrides.", "warnings": ["Nothing tests how far the two crystals would react in time, or whether this interface could be grown. Other faces, endings or oxygen contents can give very different values."], "substrate": {"formula": "PtS", "space_group": "P4_2/mmc", "lattice_lengths_A": [3.476, 3.476, 6.121], "face": "(101)", "cells_in_the_ending": 1, "outer_planes_before_relaxing": "S, Pt₂ at 0.8 Å, S at 1.5 Å", "on_the_relaxed_bare_face": "each element's outermost atom lies at a depth of 0.0 Å for S and 0.8 Å for Pt", "hse06_gap_eV": 1.57, "r2scan_rvv10_gap_without_spin_orbit_coupling_eV": 0.8, "spin_orbit_coupling_included": true, "bare_ionisation_energy_eV": 6.04, "bare_electron_affinity_eV": 4.47}, "film": {"formula": "PtTe", "space_group": "R-3m", "lattice_lengths_A": [3.96, 3.96, 20.328], "face": "(0001)", "cells_in_the_ending": 1, "outer_planes_before_relaxing": "Te, Pt at 1.2 Å, Pt at 2.7 Å", "on_the_relaxed_bare_face": "each element's outermost atom lies at a depth of 0.0 Å for Te and 1.2 Å for Pt", "note": "The lattice lengths are the unstrained crystal's, and the bare levels the strained film's.", "bare_work_function_eV": 4.81}, "fit": "7 cells of PtTe(0001) on 4 of PtS(101), with [10-10] along [010], in 97.9 Å² and 184 atoms; the film is strained by +1.6% and +1.4% in the plane and −1.6% along its normal", "values": {"electron_barrier_eV": 0.81, "hole_barrier_eV": 0.75, "work_of_separation_J_per_m2": 0.73, "shortest_distance_across_A": 2.59, "interface_dipole_eV": -0.48}, "standard_errors": {}, "definitions": {"electron_barrier_eV": "The substrate's conduction edge less the Fermi level.", "hole_barrier_eV": "The Fermi level less the substrate's valence edge.", "work_of_separation_J_per_m2": "The energy to part the interface into two relaxed slabs, with the film still strained.", "shortest_distance_across_A": "The shortest distance between an atom of the substrate and one of the film.", "interface_dipole_eV": "How far joining raises the film's levels against the substrate's, from where a common vacuum level puts them."}, "search": ["the learned potential PET-MAD, with D3's dispersion, relaxed 32 placings, and has a work of separation of 0.96 J/m² for this one", "PtS ends, before relaxing and in one cell of its face, in S, Pt₂ at 0.8 Å, S at 1.5 Å", "PtTe ends, before relaxing and in one cell of its face, in Te, Pt at 1.2 Å, Pt at 2.7 Å"], "other_endings": [], "bonding": "shortest distance across 2.59 Å (Te–S, the film's atom first); contacts within 1.17 times their covalent radii and 0.7 Å of both atoms' shortest: Te–S 3.1 per nm² at 2.59–2.75 Å, Te–Pt 4.1 per nm² at 2.67–2.92 Å", "structure": {"cell_A": [[-6.953, 0.0, 0.0], [-3.476, -14.079, 0.0], [0.0, 0.0, 50.4]], "symbols": "S Pt Pt S S Pt Pt S S Pt Pt S S Pt Pt S S Pt Pt S S Pt Pt S S Pt Pt S S Pt Pt S S Pt Pt S S Pt Pt S S Pt Pt S S Pt Pt S S Pt Pt S S Pt Pt S S Pt Pt S S Pt Pt S S Pt Pt S S Pt Pt S S Pt Pt S S Pt Pt S S Pt Pt S S Pt Pt S S Pt Pt S S Pt Pt S S Pt Pt S S Pt Pt S S Pt Pt S S Pt Pt S S Pt Pt S S Pt Pt S S Pt Pt S S Pt Pt S Te Pt Pt Te Te Pt Pt Te Te Pt Pt Te Te Pt Pt Te Te Pt Pt Te Te Pt Pt Te Te Pt Pt Te Te Pt Pt Te Te Pt Pt Te Te Pt Pt Te Te Pt Pt Te Te Pt Pt Te Te Pt Pt Te Te Pt Pt Te", "substrate_atoms": 128, "positions_from_the_learned_potential_A": [[-6.95, -3.59, 7.65], [-5.22, -4.9, 8.44], [-6.95, -1.49, 8.46], [-6.95, -6.28, 9.11], [-6.95, -1.92, 10.66], [-5.21, -3.26, 11.38], [-6.95, -6.77, 11.38], [-6.95, -4.59, 12.14], [-6.95, -0.21, 13.65], [-5.21, -1.54, 14.4], [-6.95, -5.06, 14.4], [-6.95, -2.88, 15.16], [-6.95, -5.54, 16.67], [-5.21, -6.87, 17.42], [-6.95, -3.35, 17.42], [-6.95, -1.16, 18.18], [-6.95, -3.82, 19.69], [-5.21, -5.15, 20.45], [-6.95, -1.63, 20.45], [-6.95, -6.48, 21.2], [-6.95, -2.1, 22.71], [-5.21, -3.43, 23.47], [-6.95, -6.95, 23.47], [-6.95, -4.76, 24.23], [-6.96, -0.39, 25.74], [-5.22, -1.71, 26.53], [-6.95, -5.22, 26.48], [-6.96, -3.06, 27.27], [-6.97, -5.7, 28.72], [-5.24, -7.12, 29.29], [-7.03, -3.52, 29.56], [-6.96, -1.35, 30.13], [-3.48, -3.59, 7.65], [-1.74, -4.9, 8.44], [-3.47, -1.49, 8.46], [-3.48, -6.28, 9.11], [-3.47, -1.92, 10.66], [-1.74, -3.26, 11.38], [-3.48, -6.77, 11.38], [-3.47, -4.59, 12.14], [-3.48, -0.21, 13.65], [-1.74, -1.54, 14.4], [-3.48, -5.06, 14.4], [-3.48, -2.88, 15.16], [-3.48, -5.54, 16.67], [-1.74, -6.87, 17.42], [-3.48, -3.35, 17.42], [-3.48, -1.16, 18.18], [-3.48, -3.82, 19.69], [-1.74, -5.15, 20.45], [-3.48, -1.63, 20.45], [-3.48, -6.48, 21.2], [-3.48, -2.1, 22.71], [-1.74, -3.43, 23.47], [-3.48, -6.95, 23.47], [-3.48, -4.76, 24.23], [-3.48, -0.4, 25.74], [-1.74, -1.72, 26.54], [-3.49, -5.24, 26.46], [-3.48, -3.07, 27.28], [-3.5, -5.78, 28.65], [-8.69, -7.13, 29.24], [-3.53, -3.71, 29.56], [-3.54, -1.47, 30.05], [-6.95, -10.63, 7.65], [-5.22, -11.94, 8.44], [-6.95, -8.53, 8.46], [-6.95, -13.32, 9.11], [-6.95, -8.96, 10.66], [-5.21, -10.3, 11.38], [-6.95, -13.81, 11.38], [-6.95, -11.63, 12.14], [-6.95, -7.25, 13.65], [-5.21, -8.58, 14.4], [-6.95, -12.1, 14.4], [-6.95, -9.91, 15.16], [-6.95, -12.58, 16.67], [-5.21, -13.91, 17.42], [-6.95, -10.39, 17.42], [-6.95, -8.2, 18.18], [-6.95, -10.86, 19.69], [-5.21, -12.19, 20.45], [-6.95, -8.67, 20.45], [-6.95, -13.52, 21.2], [-6.95, -9.14, 22.71], [-5.21, -10.47, 23.47], [-6.95, -13.99, 23.47], [-6.95, -11.8, 24.23], [-6.96, -7.43, 25.74], [-5.22, -8.76, 26.53], [-6.95, -12.28, 26.49], [-6.96, -10.11, 27.29], [-6.99, -12.8, 28.72], [-1.78, -0.11, 29.37], [-7.02, -10.66, 29.59], [-6.97, -8.44, 30.04], [-3.48, -10.63, 7.65], [-8.69, -11.94, 8.44], [-3.47, -8.53, 8.46], [-3.48, -13.32, 9.11], [-3.47, -8.96, 10.66], [-8.69, -10.3, 11.38], [-3.48, -13.81, 11.38], [-3.47, -11.63, 12.14], [-3.48, -7.25, 13.65], [-8.69, -8.58, 14.4], [-3.48, -12.1, 14.4], [-3.48, -9.91, 15.16], [-3.48, -12.58, 16.67], [-8.69, -13.91, 17.42], [-3.48, -10.39, 17.42], [-3.48, -8.2, 18.18], [-3.48, -10.86, 19.69], [-8.69, -12.19, 20.45], [-3.48, -8.67, 20.45], [-3.48, -13.52, 21.2], [-3.48, -9.14, 22.71], [-8.69, -10.47, 23.47], [-3.48, -13.99, 23.47], [-3.48, -11.8, 24.23], [-3.48, -7.44, 25.73], [-8.69, -8.76, 26.53], [-3.5, -12.28, 26.5], [-3.48, -10.11, 27.27], [-3.54, -12.75, 28.78], [-5.26, -0.1, 29.3], [-3.55, -10.5, 29.56], [-3.47, -8.31, 30.05], [-1.54, -5.57, 42.75], [-7.34, -3.55, 41.56], [-6.18, -5.57, 40.09], [-5.02, -3.56, 38.88], [-7.32, -3.57, 36.08], [-6.2, -5.61, 34.85], [-1.64, -5.53, 33.4], [-7.34, -3.61, 32.21], [-5.02, -7.58, 42.75], [-3.86, -5.57, 41.56], [-2.7, -7.58, 40.09], [-1.55, -5.57, 38.88], [-3.9, -5.6, 36.09], [-2.7, -7.58, 34.89], [-4.95, -7.62, 33.42], [-3.84, -5.31, 31.98], [-5.02, -11.6, 42.75], [-3.86, -9.59, 41.56], [-9.66, -11.6, 40.09], [-8.5, -9.59, 38.88], [-3.87, -9.56, 36.16], [-9.71, -11.6, 34.96], [-5.12, -11.65, 33.59], [-3.84, -9.84, 32.27], [-8.49, -9.59, 42.75], [-7.34, -7.58, 41.56], [-6.18, -9.59, 40.09], [-5.02, -7.58, 38.88], [-7.36, -7.55, 36.17], [-6.19, -9.55, 34.96], [-8.5, -9.63, 33.5], [-7.32, -7.6, 32.48], [-1.54, -1.54, 42.75], [-3.86, -13.61, 41.56], [-6.18, -1.54, 40.09], [-8.5, -13.61, 38.88], [-3.86, -13.61, 36.22], [-6.14, -1.52, 34.97], [-1.47, -1.56, 33.54], [-3.89, -13.57, 32.36], [-8.49, -13.61, 42.75], [-7.34, -11.6, 41.56], [-6.18, -13.61, 40.09], [-5.02, -11.6, 38.88], [-7.35, -11.59, 36.12], [-6.19, -13.67, 35.02], [-8.52, -13.52, 33.51], [-7.3, -11.52, 32.15], [-5.02, -3.55, 42.75], [-3.86, -1.54, 41.56], [-2.7, -3.56, 40.09], [-1.55, -1.54, 38.88], [-3.85, -1.6, 36.24], [-2.72, -3.58, 34.94], [-5.06, -3.58, 33.48], [-3.84, -1.48, 32.59]], "relaxed_positions_A": [[-6.95, -3.59, 7.65], [-5.22, -4.9, 8.44], [-6.95, -1.49, 8.46], [-6.95, -6.28, 9.11], [-6.95, -1.92, 10.66], [-5.21, -3.26, 11.38], [-6.95, -6.77, 11.38], [-6.95, -4.59, 12.14], [-6.95, -0.21, 13.65], [-5.21, -1.54, 14.4], [-6.95, -5.06, 14.4], [-6.95, -2.88, 15.16], [-6.95, -5.54, 16.67], [-5.21, -6.87, 17.42], [-6.95, -3.35, 17.42], [-6.95, -1.16, 18.18], [-6.95, -3.82, 19.69], [-5.21, -5.15, 20.45], [-6.95, -1.63, 20.45], [-6.95, -6.48, 21.2], [-6.95, -2.1, 22.71], [-5.21, -3.43, 23.47], [-6.95, -6.95, 23.47], [-6.95, -4.76, 24.23], [-6.96, -0.38, 25.75], [-5.22, -1.71, 26.54], [-6.96, -5.21, 26.5], [-6.95, -3.05, 27.29], [-6.99, -5.7, 28.74], [-5.25, -7.13, 29.28], [-7.06, -3.52, 29.6], [-6.95, -1.35, 30.15], [-3.48, -3.59, 7.65], [-1.74, -4.9, 8.44], [-3.47, -1.49, 8.46], [-3.48, -6.28, 9.11], [-3.47, -1.92, 10.66], [-1.74, -3.26, 11.38], [-3.48, -6.77, 11.38], [-3.47, -4.59, 12.14], [-3.48, -0.21, 13.65], [-1.74, -1.54, 14.4], [-3.48, -5.06, 14.4], [-3.48, -2.88, 15.16], [-3.48, -5.54, 16.67], [-1.74, -6.87, 17.42], [-3.48, -3.35, 17.42], [-3.48, -1.16, 18.18], [-3.48, -3.82, 19.69], [-1.74, -5.15, 20.45], [-3.48, -1.63, 20.45], [-3.48, -6.48, 21.2], [-3.48, -2.1, 22.71], [-1.74, -3.43, 23.47], [-3.48, -6.95, 23.47], [-3.48, -4.76, 24.23], [-3.48, -0.39, 25.74], [-1.74, -1.72, 26.53], [-3.49, -5.24, 26.46], [-3.48, -3.06, 27.29], [-3.5, -5.78, 28.65], [-8.71, -7.14, 29.23], [-3.51, -3.72, 29.56], [-3.53, -1.48, 30.07], [-6.95, -10.63, 7.65], [-5.22, -11.94, 8.44], [-6.95, -8.53, 8.46], [-6.95, -13.32, 9.11], [-6.95, -8.96, 10.66], [-5.21, -10.3, 11.38], [-6.95, -13.81, 11.38], [-6.95, -11.63, 12.14], [-6.95, -7.25, 13.65], [-5.21, -8.58, 14.4], [-6.95, -12.1, 14.4], [-6.95, -9.91, 15.16], [-6.95, -12.58, 16.67], [-5.21, -13.91, 17.42], [-6.95, -10.39, 17.42], [-6.95, -8.2, 18.18], [-6.95, -10.86, 19.69], [-5.21, -12.19, 20.45], [-6.95, -8.67, 20.45], [-6.95, -13.52, 21.2], [-6.95, -9.14, 22.71], [-5.21, -10.47, 23.47], [-6.95, -13.99, 23.47], [-6.95, -11.8, 24.23], [-6.96, -7.42, 25.74], [-5.22, -8.76, 26.54], [-6.94, -12.27, 26.5], [-6.95, -10.1, 27.3], [-6.98, -12.8, 28.73], [-1.78, -0.1, 29.38], [-7.02, -10.67, 29.61], [-6.99, -8.45, 30.06], [-3.48, -10.63, 7.65], [-8.69, -11.94, 8.44], [-3.47, -8.53, 8.46], [-3.48, -13.32, 9.11], [-3.47, -8.96, 10.66], [-8.69, -10.3, 11.38], [-3.48, -13.81, 11.38], [-3.47, -11.63, 12.14], [-3.48, -7.25, 13.65], [-8.69, -8.58, 14.4], [-3.48, -12.1, 14.4], [-3.48, -9.91, 15.16], [-3.48, -12.58, 16.67], [-8.69, -13.91, 17.42], [-3.48, -10.39, 17.42], [-3.48, -8.2, 18.18], [-3.48, -10.86, 19.69], [-8.69, -12.19, 20.45], [-3.48, -8.67, 20.45], [-3.48, -13.52, 21.2], [-3.48, -9.14, 22.71], [-8.69, -10.47, 23.47], [-3.48, -13.99, 23.47], [-3.48, -11.8, 24.23], [-3.48, -7.44, 25.73], [-8.69, -8.76, 26.53], [-3.51, -12.27, 26.52], [-3.48, -10.11, 27.29], [-3.53, -12.75, 28.79], [-5.25, -0.12, 29.27], [-3.55, -10.5, 29.6], [-3.49, -8.32, 30.07], [-1.55, -5.56, 42.84], [-7.35, -3.55, 41.65], [-6.19, -5.56, 40.18], [-5.04, -3.55, 38.97], [-7.31, -3.56, 36.11], [-6.21, -5.61, 34.89], [-1.65, -5.53, 33.44], [-7.35, -3.62, 32.25], [-5.03, -7.57, 42.84], [-3.87, -5.56, 41.65], [-2.72, -7.57, 40.18], [-1.56, -5.56, 38.97], [-3.9, -5.6, 36.1], [-2.71, -7.59, 34.93], [-4.96, -7.62, 33.44], [-3.84, -5.28, 32.01], [-5.03, -11.59, 42.84], [-3.87, -9.58, 41.65], [-9.67, -11.59, 40.18], [-8.51, -9.58, 38.97], [-3.88, -9.57, 36.2], [-9.72, -11.6, 35.0], [-5.14, -11.64, 33.63], [-3.84, -9.86, 32.32], [-8.51, -9.58, 42.84], [-7.35, -7.57, 41.65], [-6.19, -9.58, 40.18], [-5.04, -7.57, 38.97], [-7.37, -7.54, 36.21], [-6.2, -9.54, 35.01], [-8.51, -9.63, 33.53], [-7.32, -7.6, 32.53], [-1.55, -1.54, 42.84], [-3.87, -13.6, 41.65], [-6.19, -1.54, 40.18], [-8.51, -13.6, 38.97], [-3.87, -13.62, 36.28], [-6.14, -1.51, 35.01], [-1.48, -1.56, 33.57], [-3.89, -13.55, 32.44], [-8.51, -13.6, 42.84], [-7.35, -11.59, 41.65], [-6.19, -13.6, 40.18], [-5.04, -11.59, 38.97], [-7.35, -11.58, 36.14], [-6.18, -13.68, 35.07], [-8.51, -13.52, 33.54], [-7.32, -11.52, 32.17], [-5.03, -3.55, 42.84], [-3.87, -1.53, 41.65], [-2.72, -3.55, 40.18], [-1.56, -1.54, 38.97], [-3.85, -1.62, 36.28], [-2.73, -3.58, 34.97], [-5.07, -3.57, 33.5], [-3.85, -1.48, 32.64]], "largest_force_eV_per_A": 0.023}, "run_times": ["structure search with the learned potential PET-MAD and D3 (184 atoms): 296 s on 16 vCPUs (AMD EPYC).", "r²SCAN+rVV10 potentials and edges of a bulk crystal in our DFT code (4 atoms): 8 s on 16 vCPUs (Intel Xeon).", "HSE06 band edges of a bulk crystal in our DFT code (4 atoms): 8 s on 16 vCPUs (Intel Xeon).", "r²SCAN+rVV10 relaxation of a slab in our DFT code, 3 runs (56 to 184 atoms): 88 to 1,634 s each on 16 vCPUs (AMD EPYC, Intel Xeon).", "r²SCAN+rVV10 single point of a slab in our DFT code (184 atoms): 473 s on 60 vCPUs (Intel Xeon).", "r²SCAN+rVV10 single point of a slab in our DFT code, 2 runs (56 to 128 atoms): 77 to 234 s each on 16 vCPUs (AMD EPYC, Intel Xeon)."]}